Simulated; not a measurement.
{"property": "binding of a point defect to a dislocation", "host": "Nb", "host_structure": "bcc", "dislocation": "1/2⟨111⟩ 71° mixed dislocation", "burgers_vector": "1/2⟨111⟩, 2.83 Å long", "line": "⟨111⟩", "glide_plane": "{110}", "defect": "Mo in place of Nb", "series": ["Substitutes for Nb, and its vacancy, at the 1/2⟨111⟩ 71° mixed dislocation in Nb, by defect", "Mo in place of Nb at the dislocations of Nb, by dislocation", "Substitutional Mo at the 1/2⟨111⟩ 71° mixed dislocation in bcc elements, by host"], "definition": "The defect's energy in the perfect crystal less that at its best place found at the core, each over the same cell without it, so that a positive value means attraction. The defect is defined by the atoms added and removed, and may take any shape.", "cell": "A periodic cell of 414 atoms, 8.5 Å long along the line, has two straight dislocations of opposite sign. Each lies 19 Å from the nearest other, and the cell was strained to cancel its mean normal stresses across the line, which leaves shear stresses of up to 0.2 GPa. One dislocation takes the defect.", "method": "Plane-wave PAW DFT in our DFT code, at 0 K, with no vibrations or spin–orbit coupling. Every run has a cutoff of 330 eV (the middle of its fade, and below the program's default for many elements) and Gaussian smearing of 0.25 eV. PBEsol relaxed the structures, at its own lattice. The values in r²SCAN and RPBE are single points on those, scaled to each one's own volume. Each supercell's energy follows our DFT code's search for lower electronic states, magnetic ones included. The reference is a perfect supercell of 216 atoms with the same length along the line. Forces are under 0.02 eV/Å, with the atoms over 11 Å across the line from the defect held, on a 1×1×2 k-mesh that is shifted by a quarter step. Half-shifted meshes of 2×2×7 and 3×3×7 in the two cells, run from the same moments with no new search, change PBEsol's binding by +0.01 eV, which is added to each method's value. They also decide between places within 0.08 eV.", "search": "At the core the learned potential PET-MAD made 32 relaxations, from unlike sites and from random leaps. DFT relaxed 5 structures: the lowest of those and some sites picked for their strain or bonding. The perfect crystal was searched likewise, with 1 in DFT.", "known_errors": "This kind of calculation narrowly missed its check against measurements. r²SCAN gave 9 of 13 bindings within a factor of 1.5 (median error 18%), while H in Al, N in Fe, O in Ta and Ag in Al were 36 to 70% too weak. Differences between like cases had 13 of 16 signs right, but a median error of 53%, where 50% was allowed. That covers only the hosts Al, Fe, Ni, Cu, Ag, Ta and W. In a test with embedded-atom potentials, this cell bound a vacancy 14% more strongly in W and 15% more strongly in Fe than a cell over twice as wide. In 5 DFT repeats, a line at least half as long again changed the binding by 0.015 eV (3%) on average. In 11 random cases, a search twice as wide and from another seed changed none by over 0.03 eV (3%). On nine bindings in Al, Cu, Mo and W, eight of them in smaller cells, r²SCAN in VASP differed by 0.012 eV (2%) on average, and by at most 0.035 eV (9%). On 27 in Al, Nb and Ta it differed by 0.029 eV (4%) on average, and most for Fe, whose moments differed too: by 0.12 eV (14%) in Ta, and by 0.23 eV in Nb, where our DFT code found no binding. In 58 tests of r²SCAN, PBEsol and RPBE on small cells, these settings gave forces within 0.5% of those at 600 eV with the default cores.", "binding_energy_eV": {"PBEsol": 0.03, "r²SCAN": 0.02, "RPBE": 0.04}, "agreement": "At least one is within 0.03 eV of zero, so the sign is unsure. They span 0.02 eV, or 67% of their mean size.", "by_place": {"about": "PBEsol's binding at each unlike place that it relaxed, on the relaxations' mesh, plus the finer meshes' change of the best place's binding. So the other rows can be 0.1 eV off.", "columns": ["x from the core's middle (Å)", "y", "the clean site's volume (% over the crystal's)", "nearest atoms", "binding (eV)"], "rows": [[1.2, -0.7, -4.1, "9 Nb at 2.51–3.03 Å", 0.03], [0.0, -3.0, -3.2, "14 Nb at 2.68–3.28 Å", 0.01], [1.3, -5.4, -1.7, "14 Nb at 2.69–3.29 Å", 0.0], [14.1, 0.1, -0.1, "14 Nb at 2.78–3.29 Å", -0.01, "between the dislocations"], [1.6, 1.9, 10.0, "12 Nb at 2.70–3.37 Å", -0.37]]}, "structures_in_PBEsol": {"about": "Of the main states. Atoms are given in Å from the guest, with z along the line, and at the core y normal to {110}. The crystal's nearest neighbours are 2.83 Å apart. A Löwdin charge depends on its basis, and suits only a comparison of the two places.", "clean_core": {"atoms_unlike_the_crystal's_by_common_neighbour_analysis_in_2.83_ang_of_line": {"other": 4}}, "at_the_core": {"ang_from_the_core's_middle": 1.4, "side": "the extra half-plane's (compressed)", "clean_site's_Voronoi_volume_percent_over_the_crystal's": -4.1, "nearest_atoms": "9 Nb at 2.51–3.03 Å", "ang_off_its_site": 0.07, "host_atoms_that_moved_over_0.3_bonds": 0, "Lowdin_charge_e": 0.08, "moment_added_to_the_cell_muB": 0.0, "atoms": ["Mo 0.00 0.00 0.00", "Nb -2.33 0.08 -0.92", "Nb 2.35 0.34 0.81", "Nb -1.19 -2.32 0.94", "Nb 1.37 -2.21 -1.00", "Nb 0.00 0.03 -2.81", "Nb 0.29 2.51 -1.23", "Nb -0.01 0.05 2.81", "Nb 0.28 2.55 1.56", "Nb -2.37 0.08 1.88", "Nb 2.40 0.33 -2.00", "Nb 1.38 -2.22 1.82", "Nb -1.20 -2.34 -1.88", "Nb -2.75 2.58 0.32", "Nb 3.22 2.77 -0.25"]}, "in_the_perfect_crystal": {"nearest_atoms": "14 Nb at 2.79–3.28 Å", "ang_off_its_site": 0.0, "host_atoms_that_moved_over_0.3_bonds": 0, "Lowdin_charge_e": 0.09, "moment_added_to_the_cell_muB": 0.0, "atoms": ["Mo 0.00 0.00 0.00", "Nb -1.31 -2.28 0.93", "Nb 1.31 2.28 -0.93", "Nb -2.63 0.00 -0.93", "Nb -1.31 2.28 0.93", "Nb 2.63 0.00 0.93", "Nb 1.32 -2.28 -0.93", "Nb 0.00 0.00 -2.80", "Nb 0.00 0.00 2.80", "Nb -1.33 -2.31 -1.89", "Nb 1.34 -2.32 1.89", "Nb 1.34 2.32 1.89", "Nb -1.34 2.32 -1.89", "Nb -2.67 0.00 1.90", "Nb 2.67 0.00 -1.90"]}}, "run_times": ["PBEsol relaxation of the host alone in the dipole's cell, with a search for lower electronic states, in our DFT code (414 atoms): 89 s on one H100.", "a search of a defect's sites and shapes, with the learned potential PET-MAD, 2 runs (216 to 414 atoms): 88 to 127 s each on 16 vCPUs (AMD EPYC).", "PBEsol relaxation of the defect in the dipole's cell, with a search for lower electronic states, in our DFT code, 5 runs (414 atoms): 81 to 86 s each on one H100.", "PBEsol single point of the host alone in the dipole's cell, on a finer mesh, in our DFT code (414 atoms): 35 s on one H100.", "PBEsol single point of the defect in the dipole's cell, on a finer mesh, in our DFT code, 3 runs (414 atoms): 28 to 30 s each on one H100.", "r²SCAN single point of the defect in the dipole's cell, with a search for lower electronic states, in our DFT code (414 atoms): 130 s on one H100.", "r²SCAN single point of the host alone in the dipole's cell, with a search for lower electronic states, in our DFT code (414 atoms): 125 s on one H100.", "RPBE single point of the defect in the dipole's cell, with a search for lower electronic states, in our DFT code (414 atoms): 72 s on one H100.", "RPBE single point of the host alone in the dipole's cell, with a search for lower electronic states, in our DFT code (414 atoms): 71 s on one H100.", "PBEsol relaxation of the host alone in the perfect supercell, with a search for lower electronic states, in our DFT code (216 atoms): 707 s on 16 vCPUs (AMD EPYC).", "PBEsol relaxation of the defect in the perfect supercell, with a search for lower electronic states, in our DFT code (216 atoms): 28 s on one H100.", "PBEsol single point of the host alone in the perfect supercell, on a finer mesh, in our DFT code (216 atoms): 22 s on one H200.", "PBEsol single point of the defect in the perfect supercell, on a finer mesh, in our DFT code (216 atoms): 20 s on one H100.", "r²SCAN single point of the defect in the perfect supercell, with a search for lower electronic states, in our DFT code (216 atoms): 41 s on one H100.", "r²SCAN single point of the host alone in the perfect supercell, with a search for lower electronic states, in our DFT code (216 atoms): 1,597 s on 16 vCPUs (AMD EPYC).", "RPBE single point of the defect in the perfect supercell, with a search for lower electronic states, in our DFT code (216 atoms): 25 s on one H100.", "RPBE single point of the host alone in the perfect supercell, with a search for lower electronic states, in our DFT code (216 atoms): 891 s on 16 vCPUs (AMD EPYC)."]}